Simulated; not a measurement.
{"series": "Adsorption of OHx on GaAs(100)-(2×2), ending in As dimers with one H each", "what_changes": "the number of H", "about": "These values are gathered from the members' own records, and the series may have further members that aren't given here. A pair of members is compared in the methods that have both. The methods disagree on it if two put it in opposite orders, each by more than any stated margin, and it's otherwise too close to tell if one is within that margin. Signs are counted likewise. A percentage is null where the mean size is within the margin. Agreement between methods doesn't show that they're right.", "quantities": [{"quantity": "adsorption energy, in eV", "methods_and_checks": ["Plane-wave PAW DFT, with one adsorbate in a periodic slab's cell. A learned potential proposed the poses, r²SCAN+rVV10 relaxed the best, and the other functionals took its lowest structure, which they relaxed again on metals and left as it was elsewhere, so another form may be lower in them. Each value is for the lowest structure found in which the adsorbate stays whole, counted from the clean slab and the free adsorbate, and is negative for binding. A member that reacted in every start, or in effect in its lowest structure, is missing. Reactions weren't searched for and no barrier was calculated, so a member with no remark on a lower product may be only metastable too. Members can also differ in their cell, as each one's coverage shows, and unlike surfaces in their slab's thickness and in how fully they're ended."], "members": [{"member": "O", "note": "0.8 per nm²; O bonded to the surface's As at 1.87 Å, with 1 As–Ga bond of the slab opened, reaching below the outermost atoms; the search also met a lower product of a reaction, at -4.93 eV in r²SCAN+rVV10; its class is unchecked against measurements", "r²SCAN+rVV10": -4.82, "rev-vdW-DF2": -5.15, "RPBE-D3": -4.73, "HSE06-D3": -4.49, "ωB97M-V": -4.77}, {"member": "OH", "note": "0.8 per nm²; O bonded to the surface's Ga at 2.02 Å, with 2 As–Ga bonds of the slab opened, reaching below the outermost atoms; the search also met a lower product of a reaction, at -2.51 eV in r²SCAN+rVV10; its class is unchecked against measurements", "r²SCAN+rVV10": -2.32, "rev-vdW-DF2": -2.51, "RPBE-D3": -2.27, "HSE06-D3": -2.07, "ωB97M-V": -2.29}, {"member": "H2O", "note": "0.8 per nm²; no bond to the surface; its class is unchecked against measurements", "r²SCAN+rVV10": -0.36, "rev-vdW-DF2": -0.28, "RPBE-D3": -0.27, "HSE06-D3": -0.33, "ωB97M-V": -0.38}], "agreement": {"margin": 0.05, "all methods": {"on_each_member's_sign": {"agree": 3, "disagree": 0}, "on_each_pair's_order": {"agree": 3, "disagree": 0}}, "rev-vdW-DF2 against r²SCAN+rVV10": {"on_each_member's_sign": {"agree": 3, "disagree": 0}, "on_each_pair's_order": {"agree": 3, "disagree": 0}, "mean_difference": -0.147, "mean_absolute_difference_as_percent_of_the_mean_size": 8.0, "mean_absolute_difference_in_changes_between_members_as_percent_of_their_mean_size": 9.2}, "RPBE-D3 against r²SCAN+rVV10": {"on_each_member's_sign": {"agree": 3, "disagree": 0}, "on_each_pair's_order": {"agree": 3, "disagree": 0}, "mean_difference": 0.0767, "mean_absolute_difference_as_percent_of_the_mean_size": 3.1, "mean_absolute_difference_in_changes_between_members_as_percent_of_their_mean_size": 0.9}, "HSE06-D3 against r²SCAN+rVV10": {"on_each_member's_sign": {"agree": 3, "disagree": 0}, "on_each_pair's_order": {"agree": 3, "disagree": 0}, "mean_difference": 0.203, "mean_absolute_difference_as_percent_of_the_mean_size": 8.1, "mean_absolute_difference_in_changes_between_members_as_percent_of_their_mean_size": 6.7}, "ωB97M-V against r²SCAN+rVV10": {"on_each_member's_sign": {"agree": 3, "disagree": 0}, "on_each_pair's_order": {"agree": 3, "disagree": 0}, "mean_difference": 0.02, "mean_absolute_difference_as_percent_of_the_mean_size": 1.3, "mean_absolute_difference_in_changes_between_members_as_percent_of_their_mean_size": 1.6}}}]}